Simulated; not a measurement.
{"material": "P4₂/mnm NiF₂(100) on Fm-3m GeTe(100)", "family": "junctions of semiconductors and insulators", "design": {"substrate": "GeTe Fm-3m", "film": "NiF2", "fit": 1}, "method": "One abrupt interface between two stoichiometric slabs in vacuum, at 0 K, with the film strained to the substrate. Indices are on the axes of each space group's standard setting. Each crystal was relaxed beforehand in r²SCAN+rVV10 in VASP. The learned potential PET-MAD ranked its faces and endings, and with D3 chose the arrangement, and but for magnetic metals and some other magnets set the film's thinning and inner displacements and each slab's far face, which DFT holds as they are. r²SCAN+rVV10 in our DFT code (PAW, 480 eV, dipole correction) relaxed up to 6 Å on each side of the interface, and the same atoms of each slab alone, for up to three pairs of endings. The values are those of the pair with the highest work of separation less the cost of its two cuts, which is the potential's less what the bare slabs gain in DFT. Band edges are those of the unstrained bulk crystals in HSE06, plus any spin–orbit shift from r²SCAN in VASP, lined up by the atoms' potentials in each slab's middle, and followed to the interface along any field there.", "check_against_measurements": {"summary": "The valence offsets were compared with published measurements on 103 pairs, whatever face was measured, and the conduction offsets on 40, many of them derived from measured gaps. They were 0.91 and 0.93 eV off (root mean square). Half of the valence offsets were within 0.38 eV, but 19 missed by over 1 eV, and the worst by 3.9 eV. Sorted afterwards, those with a face that is said to be made neutral by a partly filled plane, or with a warning of a field, did no better than predicting no change, and those with a gap of over 6 eV were about 1.2 eV off. The work and the dipole are unchecked. About a fifth of the library was added after this comparison: most of its magnets, ordered alloys and semimetals, every crystal of over 24 atoms, and those with Pr, Nd or a noble gas.", "properties": {"valence offset": {"bar": "missed, with a mean error in a change of 0.92 eV, against a bar of 0.35 and 1.76 for predicting no change", "least_change_taken_as_resolved": "0.95 eV"}, "conduction offset": {"bar": "missed, with a mean error in a change of 0.70 eV, against a bar of 0.35 and 1.42 for predicting no change", "least_change_taken_as_resolved": "0.95 eV"}}}, "known_limit": "Our DFT code often warns that a k-mesh, which is shifted off Γ, lacks the crystal's symmetry. For 107 bulk crystals with that warning, the HSE06 gaps were within 0.1 eV of VASP's. Its effect on the slabs is untested.", "warnings": ["Spin–orbit coupling may close or invert GeTe's gap, which these edges don't allow for, so they may be out by a few tenths of an eV.", "HSE06 can miss a magnet's gap by over 1 eV. It makes those of iron(III)'s and chromium(III)'s oxides too wide, and those of manganese(II)'s compounds too narrow.", "Nothing tests how far the two crystals would react in time, or whether this interface could be grown. Other faces, endings or oxygen contents can give very different values."], "substrate": {"formula": "GeTe", "space_group": "Fm-3m", "lattice_lengths_A": [5.945, 5.945, 5.945], "face": "(100)", "cells_in_the_ending": 1, "outer_planes_before_relaxing": "GeTe, GeTe at 3.0 Å", "on_the_relaxed_bare_face": "each element's outermost atom lies at a depth of 0.0 Å for Te and 0.2 Å for Ge", "hse06_gap_eV": 0.28, "r2scan_rvv10_gap_without_spin_orbit_coupling_eV": 0.12, "spin_orbit_coupling_included": true, "bare_ionisation_energy_eV": 4.32, "bare_electron_affinity_eV": 4.04}, "film": {"formula": "NiF2", "space_group": "P4_2/mnm", "lattice_lengths_A": [4.618, 4.618, 3.058], "face": "(100)", "cells_in_the_ending": 1, "outer_planes_before_relaxing": "F, Ni at 0.9 Å, F at 1.8 Å, F at 2.3 Å", "on_the_relaxed_bare_face": "each element's outermost atom lies at a depth of 0.0 Å for F and 0.9 Å for Ni", "space_group_note": "The group is that without the spins. The cell was relaxed in a magnetic order of lower symmetry.", "note": "The lattice lengths are the unstrained crystal's, and the bare levels the strained film's.", "hse06_gap_eV": 5.99, "r2scan_rvv10_gap_without_spin_orbit_coupling_eV": 3.04, "spin_orbit_coupling_included": false, "bare_ionisation_energy_eV": 9.45, "bare_electron_affinity_eV": 3.46}, "fit": "4 cells of NiF₂(100) on 3 of GeTe(100), with [001] along [001], in 53.0 Å² and 144 atoms; the film is strained by −2.8% and −3.5% in the plane and +3.4% along its normal", "values": {"valence_offset_eV": -4.36, "conduction_offset_eV": 1.35, "work_of_separation_J_per_m2": 0.31, "shortest_distance_across_A": 3.18, "interface_dipole_eV": 0.77, "alignment": "straddling (type I), with the lower conduction edge in GeTe and the higher valence edge in GeTe"}, "standard_errors": {}, "definitions": {"valence_offset_eV": "The film's valence edge less the substrate's.", "conduction_offset_eV": "The film's conduction edge less the substrate's.", "work_of_separation_J_per_m2": "The energy to part the interface into two relaxed slabs, with the film still strained.", "shortest_distance_across_A": "The shortest distance between an atom of the substrate and one of the film.", "interface_dipole_eV": "How far joining raises the film's levels against the substrate's, from where a common vacuum level puts them."}, "search": ["the learned potential PET-MAD, with D3's dispersion, relaxed 32 placings, and has a work of separation of 0.26 J/m² for this one", "GeTe ends, before relaxing and in one cell of its face, in GeTe, GeTe at 3.0 Å", "NiF₂ ends, before relaxing and in one cell of its face, in F, Ni at 0.9 Å, F at 1.8 Å, F at 2.3 Å", "the potential has no spin, and was given Mg in place of Ni"], "other_endings": [], "bonding": "shortest distance across 3.18 Å (F–Ge, the film's atom first); contacts within 1.17 times their covalent radii and 0.7 Å of both atoms' shortest: none", "magnetism": ["bulk NiF₂ is antiferromagnetic, with 1.7 µB on Ni, which came lowest from 7 collinear starts in VASP's r²SCAN before it was relaxed, by 14 meV for each magnetic atom; longer and non-collinear orders weren't tried, and the real crystal's may differ", "in our DFT code's spheres, which differ from VASP's, its magnetic atoms nearest the interface have 1.6 µB on Ni, against 1.7 µB on Ni at the bare face; inside the slab they have 1.7 µB on Ni", "NiF₂'s cells are counted as magnetic ones, and its slab's moments needn't cancel", "with spins started as in the bulk, the joined cell has −0.1 µB, and its parts 0.0"], "moments_of_the_structures_atoms_bohr_magnetons": [0.0, 0.0, 0.0, 0.0, 0.0, 0.0, 0.0, 0.0, 0.0, 0.0, 0.0, 0.0, 0.0, 0.0, -0.0, 0.0, 0.0, 0.0, 0.0, 0.0, 0.0, 0.0, 0.0, 0.0, 0.0, 0.0, 0.0, 0.0, 0.0, 0.0, 0.0, 0.0, 0.0, 0.0, 0.0, 0.0, 0.0, 0.0, 0.0, 0.0, 0.0, 0.0, 0.0, 0.0, 0.0, 0.0, 0.0, 0.01, -0.09, -1.66, -0.02, 0.03, 1.69, 0.04, -0.04, -1.69, -0.04, 0.04, 1.69, 0.04, -0.04, -1.69, -0.04, 0.04, 1.69, 0.04, -0.04, -1.69, -0.03, 0.03, 1.64, 0.09, -0.09, -1.66, -0.02, 0.03, 1.69, 0.04, -0.04, -1.69, -0.04, 0.04, 1.69, 0.04, -0.04, -1.69, -0.04, 0.04, 1.69, 0.04, -0.04, -1.69, -0.03, 0.03, 1.65, 0.09, -0.09, -1.66, -0.02, 0.03, 1.69, 0.04, -0.04, -1.69, -0.04, 0.04, 1.69, 0.04, -0.04, -1.69, -0.04, 0.04, 1.69, 0.04, -0.04, -1.69, -0.03, 0.03, 1.65, 0.09, -0.09, -1.66, -0.02, 0.03, 1.69, 0.04, -0.04, -1.69, -0.04, 0.04, 1.69, 0.04, -0.04, -1.69, -0.04, 0.04, 1.69, 0.04, -0.04, -1.69, -0.03, 0.03, 1.65, 0.09], "structure": {"cell_A": [[4.204, 4.204, 0.0], [-8.407, 4.204, 0.0], [0.0, 0.0, 56.0]], "symbols": "Ge Te Ge Te Ge Te Ge Te Ge Te Ge Te Ge Te Ge Te Ge Te Ge Te Ge Te Ge Te Ge Te Ge Te Ge Te Ge Te Ge Te Ge Te Ge Te Ge Te Ge Te Ge Te Ge Te Ge Te F Ni F F Ni F F Ni F F Ni F F Ni F F Ni F F Ni F F Ni F F Ni F F Ni F F Ni F F Ni F F Ni F F Ni F F Ni F F Ni F F Ni F F Ni F F Ni F F Ni F F Ni F F Ni F F Ni F F Ni F F Ni F F Ni F F Ni F F Ni F F Ni F F Ni F F Ni F F Ni F", "substrate_atoms": 48, "positions_from_the_learned_potential_A": [[-2.1, 6.47, 6.99], [-4.2, 4.08, 6.82], [-4.21, 4.3, 9.66], [-2.1, 6.2, 9.77], [-2.1, 6.31, 12.8], [-4.2, 4.2, 12.8], [-4.2, 4.2, 15.77], [-2.1, 6.31, 15.77], [-2.1, 6.31, 18.74], [-4.2, 4.2, 18.74], [-4.2, 4.2, 21.71], [-2.1, 6.31, 21.71], [-2.12, 6.39, 24.88], [-4.22, 4.09, 24.76], [-4.2, 4.36, 27.54], [-2.12, 6.18, 27.7], [2.1, 2.27, 6.99], [-4.2, 8.29, 6.82], [-0.0, 0.09, 9.66], [-6.3, 6.2, 9.77], [2.1, 2.1, 12.8], [0.0, 0.0, 12.8], [0.0, 0.0, 15.77], [2.1, 2.1, 15.77], [2.1, 2.1, 18.74], [0.0, 0.0, 18.74], [0.0, 0.0, 21.71], [2.1, 2.1, 21.71], [2.09, 2.17, 24.85], [-4.22, 8.29, 24.74], [0.02, 0.17, 27.55], [-6.31, 6.19, 27.62], [-2.1, 2.27, 6.99], [0.0, 4.08, 6.82], [-0.0, 4.3, 9.66], [-2.1, 2.0, 9.77], [-2.1, 2.1, 12.8], [0.0, 4.2, 12.8], [0.0, 4.2, 15.77], [-2.1, 2.1, 15.77], [-2.1, 2.1, 18.74], [0.0, 4.2, 18.74], [0.0, 4.2, 21.71], [-2.1, 2.1, 21.71], [-2.11, 2.17, 24.84], [-0.02, 4.09, 24.76], [-0.0, 4.38, 27.56], [-2.11, 1.98, 27.68], [-4.74, 4.35, 49.18], [-5.33, 2.84, 48.2], [-3.51, 3.12, 47.38], [-6.18, 3.68, 46.67], [-2.67, 2.27, 45.82], [-0.19, 6.1, 44.94], [-4.92, 4.52, 44.33], [-5.3, 2.8, 43.45], [-3.61, 3.22, 42.52], [-6.24, 3.74, 41.99], [-2.67, 2.28, 41.06], [-0.16, 6.07, 40.14], [-4.89, 4.5, 39.6], [-5.3, 2.8, 38.68], [-3.61, 3.22, 37.75], [-6.24, 3.74, 37.21], [-2.67, 2.28, 36.29], [-0.18, 6.09, 35.39], [-4.92, 4.53, 34.78], [-5.29, 2.8, 33.93], [-3.56, 3.16, 33.04], [-6.13, 3.65, 32.36], [-5.85, 5.46, 31.55], [0.0, 5.89, 30.52], [-1.58, 1.19, 49.18], [2.03, 3.89, 48.2], [3.84, 4.17, 47.38], [1.18, 4.73, 46.67], [-3.72, 7.53, 45.82], [-5.44, 7.15, 44.94], [-1.76, 1.37, 44.33], [2.05, 3.86, 43.45], [3.75, 4.27, 42.52], [1.12, 4.79, 41.99], [-3.73, 7.53, 41.06], [-5.42, 7.12, 40.14], [-1.74, 1.34, 39.6], [2.05, 3.86, 38.68], [3.75, 4.27, 37.75], [1.12, 4.79, 37.21], [-3.73, 7.53, 36.29], [-5.44, 7.14, 35.38], [-1.77, 1.38, 34.77], [2.06, 3.86, 33.93], [3.8, 4.22, 33.05], [1.22, 4.7, 32.35], [-2.7, 2.31, 31.53], [-5.25, 6.98, 30.57], [-2.63, 6.45, 49.18], [-3.23, 4.94, 48.2], [-1.41, 5.22, 47.38], [-4.08, 5.78, 46.67], [-0.57, 4.38, 45.82], [-2.29, 4.0, 44.94], [-2.81, 6.62, 44.33], [-3.2, 4.91, 43.45], [-1.51, 5.32, 42.52], [-4.14, 5.84, 41.99], [-0.57, 4.38, 41.06], [-2.26, 3.97, 40.14], [-2.79, 6.6, 39.6], [-3.2, 4.91, 38.68], [-1.51, 5.32, 37.75], [-4.14, 5.84, 37.21], [-0.57, 4.38, 36.29], [-2.28, 3.99, 35.39], [-2.82, 6.63, 34.78], [-3.19, 4.9, 33.93], [-1.46, 5.27, 33.06], [-4.04, 5.74, 32.36], [-3.74, 7.56, 31.56], [-2.13, 3.86, 30.57], [0.52, 3.29, 49.18], [-0.08, 1.78, 48.2], [1.74, 2.07, 47.38], [-0.92, 2.63, 46.67], [-5.82, 5.43, 45.82], [-7.55, 5.05, 44.94], [0.34, 3.47, 44.33], [-0.05, 1.75, 43.45], [1.64, 2.17, 42.52], [-0.98, 2.69, 41.99], [-5.83, 5.43, 41.06], [-7.52, 5.02, 40.14], [0.36, 3.44, 39.6], [-0.05, 1.75, 38.68], [1.64, 2.17, 37.75], [-0.98, 2.69, 37.21], [-5.83, 5.43, 36.29], [-7.53, 5.04, 35.38], [0.33, 3.48, 34.77], [-0.05, 1.75, 33.92], [1.69, 2.12, 33.05], [-0.89, 2.59, 32.33], [-0.6, 4.41, 31.56], [-7.35, 4.85, 30.54]], "relaxed_positions_A": [[-2.1, 6.47, 6.99], [-4.2, 4.08, 6.82], [-4.21, 4.3, 9.66], [-2.1, 6.2, 9.77], [-2.1, 6.31, 12.8], [-4.2, 4.2, 12.8], [-4.2, 4.2, 15.77], [-2.1, 6.31, 15.77], [-2.1, 6.31, 18.74], [-4.2, 4.2, 18.74], [-4.2, 4.2, 21.71], [-2.1, 6.31, 21.71], [-2.11, 6.4, 24.92], [-4.22, 4.12, 24.78], [-4.17, 4.36, 27.57], [-2.14, 6.23, 27.76], [2.1, 2.27, 6.99], [-4.2, 8.29, 6.82], [-0.0, 0.09, 9.66], [-6.3, 6.2, 9.77], [2.1, 2.1, 12.8], [0.0, 0.0, 12.8], [0.0, 0.0, 15.77], [2.1, 2.1, 15.77], [2.1, 2.1, 18.74], [0.0, 0.0, 18.74], [0.0, 0.0, 21.71], [2.1, 2.1, 21.71], [2.09, 2.18, 24.89], [-4.23, 8.32, 24.76], [0.03, 0.16, 27.56], [-6.34, 6.23, 27.67], [-2.1, 2.27, 6.99], [0.0, 4.08, 6.82], [-0.0, 4.3, 9.66], [-2.1, 2.0, 9.77], [-2.1, 2.1, 12.8], [0.0, 4.2, 12.8], [0.0, 4.2, 15.77], [-2.1, 2.1, 15.77], [-2.1, 2.1, 18.74], [0.0, 4.2, 18.74], [0.0, 4.2, 21.71], [-2.1, 2.1, 21.71], [-2.09, 2.19, 24.9], [-0.02, 4.12, 24.8], [0.02, 4.37, 27.59], [-2.12, 2.0, 27.77], [-4.72, 4.34, 49.19], [-5.32, 2.83, 48.21], [-3.5, 3.11, 47.39], [-6.16, 3.67, 46.68], [-2.65, 2.27, 45.83], [-0.18, 6.09, 44.95], [-4.9, 4.51, 44.34], [-5.29, 2.8, 43.46], [-3.6, 3.21, 42.53], [-6.22, 3.73, 42.0], [-2.66, 2.27, 41.07], [-0.15, 6.06, 40.15], [-4.88, 4.49, 39.61], [-5.29, 2.8, 38.68], [-3.6, 3.21, 37.76], [-6.22, 3.73, 37.22], [-2.66, 2.27, 36.3], [-0.2, 6.11, 35.42], [-4.91, 4.52, 34.77], [-5.27, 2.79, 33.88], [-3.51, 3.12, 33.03], [-6.12, 3.64, 32.3], [-5.82, 5.44, 31.47], [-0.09, 5.99, 30.53], [-1.57, 1.18, 49.19], [2.04, 3.88, 48.21], [3.86, 4.16, 47.39], [1.19, 4.72, 46.68], [-3.7, 7.52, 45.83], [-5.43, 7.14, 44.95], [-1.75, 1.36, 44.34], [2.07, 3.85, 43.46], [3.76, 4.26, 42.53], [1.13, 4.78, 42.0], [-3.71, 7.53, 41.07], [-5.4, 7.11, 40.15], [-1.73, 1.33, 39.61], [2.07, 3.85, 38.68], [3.76, 4.26, 37.76], [1.13, 4.78, 37.22], [-3.71, 7.53, 36.3], [-5.45, 7.16, 35.41], [-1.77, 1.38, 34.75], [2.08, 3.84, 33.87], [3.84, 4.18, 33.03], [1.23, 4.68, 32.27], [-2.67, 2.28, 31.43], [-5.32, 7.07, 30.57], [-2.62, 6.44, 49.19], [-3.21, 4.93, 48.21], [-1.4, 5.21, 47.39], [-4.06, 5.78, 46.68], [-0.55, 4.37, 45.83], [-2.28, 3.99, 44.95], [-2.8, 6.61, 44.34], [-3.19, 4.9, 43.46], [-1.5, 5.31, 42.53], [-4.12, 5.83, 42.0], [-0.56, 4.37, 41.07], [-2.25, 3.96, 40.15], [-2.78, 6.59, 39.61], [-3.19, 4.9, 38.68], [-1.5, 5.31, 37.76], [-4.12, 5.83, 37.22], [-0.56, 4.37, 36.3], [-2.3, 4.01, 35.42], [-2.82, 6.63, 34.76], [-3.18, 4.88, 33.88], [-1.41, 5.22, 33.05], [-4.03, 5.74, 32.3], [-3.7, 7.53, 31.48], [-2.21, 3.94, 30.56], [0.53, 3.29, 49.19], [-0.06, 1.78, 48.21], [1.76, 2.06, 47.39], [-0.91, 2.62, 46.68], [-5.81, 5.42, 45.83], [-7.53, 5.04, 44.95], [0.35, 3.46, 44.34], [-0.03, 1.75, 43.46], [1.66, 2.16, 42.53], [-0.97, 2.68, 42.0], [-5.81, 5.42, 41.07], [-7.51, 5.01, 40.15], [0.37, 3.44, 39.61], [-0.03, 1.75, 38.68], [1.66, 2.16, 37.76], [-0.97, 2.68, 37.22], [-5.81, 5.42, 36.3], [-7.55, 5.06, 35.41], [0.33, 3.48, 34.76], [-0.03, 1.74, 33.87], [1.74, 2.08, 33.03], [-0.87, 2.58, 32.27], [-0.58, 4.39, 31.47], [-7.43, 4.93, 30.53]], "largest_force_eV_per_A": 0.069}, "run_times": ["structure search with the learned potential PET-MAD and D3 (144 atoms): 424 s on 16 vCPUs (AMD EPYC).", "r²SCAN+rVV10 potentials and edges of a bulk crystal in our DFT code, 2 runs (2 to 6 atoms): 3 to 6 s each on 16 vCPUs (AMD EPYC).", "HSE06 band edges of a bulk crystal in our DFT code, 2 runs (2 to 6 atoms): 5 to 16 s each on 16 vCPUs (AMD EPYC, Intel Xeon).", "r²SCAN+rVV10 relaxation of a slab in our DFT code, 3 runs (48 to 144 atoms): 115 to 3,318 s each on 16 vCPUs (Intel Xeon).", "r²SCAN+rVV10 single point of a slab in our DFT code (144 atoms): 661 s on 60 vCPUs (Intel Xeon).", "r²SCAN+rVV10 single point of a slab in our DFT code, 2 runs (48 to 96 atoms): 76 to 218 s each on 16 vCPUs (Intel Xeon)."]}